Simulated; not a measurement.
{"property": "nucleation of a metal on a surface: a small cluster, flat against heaped", "metal": "Ag", "atoms": 5, "substrate": "bare β-Si₃N₄(0001)", "series": ["Ag clusters on bare β-Si₃N₄(0001), by the number of atoms", "Clusters of 5 atoms on bare β-Si₃N₄(0001), by the metal", "Clusters of 5 Ag atoms, by the substrate"], "slab": "The slab was cut from the bulk crystal, with five atomic planes. Its lowest layers are held at the bulk's places, and their cut bonds are capped with H. Its top was annealed with the learned potential PET-MAD-S 1.6, and r²SCAN+rVV10 then chose among several forms. Its cell has 123 atoms. This is the cleaved face, whose threefold Si and twofold N atoms have states in the gap. The crystal's own narrow channels run straight through the slab, to its held back. So a structure in which the slab's atoms have moved far can count some of that gain as binding.", "method": "Plane-wave PAW DFT, with a dipole correction, a 2×2 k-mesh and 0.03 eV of Gaussian smearing, from which the energies are extrapolated to none. r²SCAN+rVV10 (cutoff 510 eV) chose the structures. PBEsol (510 eV) and rev-vdW-DF2 (510 eV) relaxed those again wherever they give a value, with no wider search. All are on r²SCAN+rVV10's lattice. In the DFT code each final energy had a search for lower electronic states with collinear spins, which doesn't try every magnetic order. There is no spin–orbit, zero-point or thermal term, and no vibrations were calculated. The free atom is in each method's lowest state, which needn't be the real atom's.", "search": "The learned potentials PET-MAD-S v1.6.0 and PET-OMat-S v1.0.0 (with D3) and a third one relaxed 490 random, grown and altered starts, and any that split or came within 4.3 Å of its periodic image was dropped. r²SCAN+rVV10 at 450 eV on a 1×1 k-mesh shifted off Γ began to relax 22 of their low structures, and went on with 6, of which 2 had the full settings. A potential also chose some of the relaxations' steps, but every structure here ends on DFT's own forces (at most 0.06 eV/Å, or 0.08 in the other relaxed methods).", "definitions": "A cluster is heaped if an atom sits on top of others, or stands over 1.2 Å above one and clearly further from the slab, so an upright one counts. Any other is called flat, and can be tilted, puckered or even three-dimensional. Either may be a saddle. One under which a bond of the slab has parted counts apart, as reacted. Reactions, alloying and defects weren't searched for. But for their difference, the energies are of the lower of flat and heaped, and a positive binding is a gain.", "known_errors": "This method missed our own marks against measurements. In r²SCAN+rVV10, dimers' binding on metals had a median error of 47% (0.09 eV; always guessing the measured median gives 34%), too strong in 6 of 14, with the right sign in 10 of 11 changes over 0.1 eV. Lone atoms' binding, nearly all on metals, had a median error of 26% (0.53 eV; always guessing the measured median gives 15%), too strong in 21 of 26, with the right sign in 48 of 62 changes over 0.1 eV. Whether the flat cluster of six is the lower gave the observed wetting in 50 of 59 pairs, and wrongly said 'wets' in 9 and 'does not wet' in 0, while guessing that metals alone are wetted gets 50. No nitride, silica or passivated face was among these. A search of twice the effort from another seed, on 25 random pairs of this sort, ended over 0.1 eV lower for 8 of 129 structures and as much higher for 1 (by at most 1.2 eV, or 11% of that one's binding against free atoms). It found 6 forms that the first hadn't, and missed 3. With a denser mesh (and a metal one layer thicker) or a wider sheet, the binding per atom of 12 clusters of four against free atoms moved by at most 0.09 eV (2%). Heaped less flat moved by at most 0.11 eV (10% of its mean size), but for one case whose new search missed the lowest heap, by 2.0 eV.", "doubts": ["Some of these results are doubtful; see the notes after them."], "note": "Its flat form's atoms differ in height by 1.2 Å, so that form isn't a level layer.", "energies_eV": {"heaped less flat, for the whole cluster (positive if flat is lower)": {"r²SCAN+rVV10": 0.08, "PBEsol": 0.07, "rev-vdW-DF2": 0.0}, "binding per atom, against lone adatoms": {"r²SCAN+rVV10": 0.21, "PBEsol": 0.28, "rev-vdW-DF2": 0.35}, "binding of the last atom, against a lone adatom": {"r²SCAN+rVV10": 0.36, "PBEsol": 0.54, "rev-vdW-DF2": 0.49}, "energy per atom over the bulk metal": {"r²SCAN+rVV10": 0.45, "PBEsol": 0.38, "rev-vdW-DF2": 0.36}, "binding per atom, against free atoms": {"r²SCAN+rVV10": 2.72, "PBEsol": 2.71, "rev-vdW-DF2": 2.41}, "binding against two clusters, of 3 and 2 atoms": {"r²SCAN+rVV10": 0.48, "PBEsol": 0.63, "rev-vdW-DF2": 0.45}}, "agreement_on_the_sign": {"heaped less flat, for the whole cluster (positive if flat is lower)": "too close to tell, as a value is within 0.05 eV of zero", "binding per atom, against lone adatoms": "all 3 methods agree"}, "structures_in_r²SCAN+rVV10": {"surface_cell_ang": [[13.16, 0.0], [-6.58, 11.4]], "flat": {"shape": "planar", "raised_atoms": 0, "distances_between_neighbours_ang": [2.73, 2.81, 2.85, 3.19, 3.48], "each_atom's_nearest_in_the_slab_ang": ["N 2.37, Si 2.41", "N 2.18, N 2.34", "N 2.19, Si 2.42", "N 2.31, Si 2.40", "N 2.28, N 2.29, N 2.37"], "heights_over_the_clean_slab's_highest_atom_but_H_ang": [1.4, 0.79, 1.27, 1.36, 0.18], "largest_move_of_a_slab_atom_but_H_ang": 0.46, "bader_charge_e": 1.07, "atoms'_Hirshfeld_moments_muB": [0.0, 0.0, 0.3, 0.1, 0.0], "moment_of_the_cell_muB": 1.0, "highest_filled_and_lowest_empty_level_on_the_mesh_from_the_vacuum_eV": [-4.7, -4.2], "binding_within_the_cluster_lifted_off_and_frozen_eV": 4.41, "binding_of_that_frozen_cluster_to_the_slab_eV": 9.18, "distance_to_its_periodic_image_ang": 6.5, "atoms_from_its_middle_ang": ["Ag 1.41 -0.09 0.40", "Ag -1.25 -1.74 -0.21", "Ag 3.54 1.60 0.27", "Ag 0.91 2.67 0.36", "Ag -4.61 -2.43 -0.82"], "nearest_slab_atoms_ang": ["N -0.23 -0.16 -1.30", "N 4.28 0.25 -1.29", "N -4.76 -0.20 -1.26", "N -6.45 -3.73 -1.25", "N 1.85 3.97 -1.30", "N -2.50 -3.42 -1.25", "Si -0.59 1.50 -1.11", "Si 3.09 -0.94 -1.11", "Si 3.45 3.50 -1.22", "Si -1.95 -2.66 -2.73", "N -0.23 -2.51 -2.68", "Si -3.13 -0.10 -1.46", "Si -7.41 -2.43 -1.51", "Si -3.20 -4.91 -1.49", "N -2.58 -1.05 -2.79", "Si 0.45 -0.91 -2.68", "N -4.34 -4.91 -2.74", "N -6.87 -1.40 -2.75", "Si 4.71 1.13 -2.66", "Si 0.83 3.78 -2.64", "Si -5.74 -0.06 -2.66", "N -0.17 2.33 -2.65", "N 4.01 2.74 -2.70", "Si -6.08 -4.66 -2.65", "N 2.18 -1.06 -2.67"]}, "heaped": {"shape": "three-dimensional", "raised_atoms": 1, "distances_between_neighbours_ang": [2.57, 2.68, 2.68, 2.72, 2.74, 2.76, 3.03], "each_atom's_nearest_in_the_slab_ang": ["N 2.17, Si 2.47", "N 2.17", "N 2.19", "N 2.19", "N 4.43"], "heights_over_the_clean_slab's_highest_atom_but_H_ang": [1.35, 1.33, 1.15, 1.36, 3.51], "largest_move_of_a_slab_atom_but_H_ang": 0.41, "bader_charge_e": 0.74, "atoms'_Hirshfeld_moments_muB": [0.2, 0.1, 0.0, 0.0, 0.0], "moment_of_the_cell_muB": 1.0, "highest_filled_and_lowest_empty_level_on_the_mesh_from_the_vacuum_eV": [-4.68, -4.08], "binding_within_the_cluster_lifted_off_and_frozen_eV": 5.95, "binding_of_that_frozen_cluster_to_the_slab_eV": 7.56, "distance_to_its_periodic_image_ang": 8.5, "atoms_from_its_middle_ang": ["Ag 1.81 0.87 -0.39", "Ag -0.99 2.04 -0.41", "Ag -0.45 -3.16 -0.59", "Ag -0.53 -0.60 -0.38", "Ag 0.16 0.85 1.77"], "nearest_slab_atoms_ang": ["N -0.01 3.08 -2.05", "N 2.37 -0.50 -1.98", "N -1.91 -0.88 -2.05", "N -0.02 -4.81 -1.97", "Si 1.61 2.73 -2.01", "Si -2.43 0.70 -1.99", "Si 1.30 -1.79 -1.91", "Si 1.58 -4.71 -2.23", "N 2.38 -3.27 -1.75", "Si -0.98 2.98 -3.43", "N -1.99 -3.31 -3.38", "N 0.41 -1.90 -3.43", "Si 2.88 0.32 -3.39", "N -2.01 1.56 -3.45", "Si -0.99 -4.71 -3.39", "N 2.19 1.93 -3.44", "Si -1.32 -1.71 -3.42"]}}, "lone_adatom": {"binding_against_the_free_atom_eV": {"r²SCAN+rVV10": 2.51, "PBEsol": 2.42, "rev-vdW-DF2": 2.06}, "in_r²SCAN+rVV10": {"each_atom's_nearest_in_the_slab_ang": ["N 2.31, N 2.34, N 2.40"], "heights_over_the_clean_slab's_highest_atom_but_H_ang": [0.25], "largest_move_of_a_slab_atom_but_H_ang": 0.37, "bader_charge_e": 0.47, "atoms'_Hirshfeld_moments_muB": [0.1], "moment_of_the_cell_muB": 1.0, "highest_filled_and_lowest_empty_level_on_the_mesh_from_the_vacuum_eV": [-4.96, -3.75]}}, "free_atom's_unpaired_electrons": {"r²SCAN+rVV10": 1.0, "PBEsol": 1.0, "rev-vdW-DF2": 1.0, "HSE06+D3(BJ)": 1.0}, "bulk_metal_cohesive_energy_eV": {"r²SCAN+rVV10": 3.17, "PBEsol": 3.09, "rev-vdW-DF2": 2.77}, "clean_slab_in_r²SCAN+rVV10": {"band_edges_from_the_vacuum_on_a_3x3_mesh_through_Gamma_eV": [-6.19, -3.34]}, "other_runs": "Those of the lone adatom, the clean slab and the other references are in this pair's record of two atoms, and each smaller cluster's in its own.", "notes_on_the_results": {"doubts": ["The program questioned the state or energy of the heaped cluster of 4 in HSE06+D3(BJ) (unconfirmed_state)."]}, "run_times": ["relaxations with a learned potential, and not DFT, 5 runs (128 atoms): 1 to 26 s each on one shared H100.", "search for a cluster's structures on the learned potential PET-MAD-S v1.6.0 (128 atoms): 1,315 s on 8 vCPUs (AMD EPYC).", "search for a cluster's structures on the learned potential PET-OMat-S v1.0.0 (128 atoms): 678 s on 8 vCPUs (AMD EPYC).", "r²SCAN+rVV10 points of a first look at a cluster, in the DFT code, 10 runs (128 atoms): 100 to 241 s each on 8 vCPUs (AMD EPYC, AMD EPYC 9755, Intel Xeon).", "r²SCAN+rVV10 points of a first look at a cluster (first steps chosen on PET-MAD-S v1.6.0, corrected to them), in the DFT code, 5 runs (128 atoms): 88 to 420 s each on 8 vCPUs (AMD EPYC, Intel Xeon).", "r²SCAN+rVV10 points of a first look at a cluster (first steps chosen on PET-OMat-S v1.0.0, corrected to them), in the DFT code, 7 runs (128 atoms): 98 to 290 s each on 8 vCPUs (AMD EPYC, AMD EPYC 9755, Intel Xeon).", "r²SCAN+rVV10 points that relax a cluster (first steps chosen on PET-MAD-S v1.6.0, corrected to them), in the DFT code, 2 runs (128 atoms): 197 to 239 s each on 8 vCPUs (AMD EPYC).", "r²SCAN+rVV10 points that relax a cluster (first steps chosen on PET-OMat-S v1.0.0, corrected to them), in the DFT code, 2 runs (128 atoms): 136 to 140 s each on 8 vCPUs (AMD EPYC, Intel Xeon).", "r²SCAN+rVV10 points that relax a cluster, in the DFT code, 2 runs (128 atoms): 145 to 297 s each on 8 vCPUs (AMD EPYC, Intel Xeon).", "r²SCAN+rVV10 points that relax a cluster, with the search for lower states (first steps chosen on PET-MAD-S v1.6.0, corrected to them), in the DFT code, 2 runs (128 atoms): 249 to 938 s each on 16 vCPUs (AMD EPYC 9R45, Intel Xeon).", "PBEsol points that relax a cluster, with the search for lower states (first steps chosen on PET-MAD-S v1.6.0, corrected to them), in the DFT code, 2 runs (128 atoms): 359 to 388 s each on 16 vCPUs (AMD EPYC, Intel Xeon).", "rev-vdW-DF2 points that relax a cluster, with the search for lower states (first steps chosen on PET-MAD-S v1.6.0, corrected to them), in the DFT code, 2 runs (128 atoms): 165 to 517 s each on 16 vCPUs (AMD EPYC, Intel Xeon).", "r²SCAN+rVV10 single points of a cluster lifted off its slab, with the search for lower states, in the DFT code, 2 runs (5 atoms): 109 to 266 s each on 8 vCPUs (AMD EPYC 9755)."]}